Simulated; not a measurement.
{"film": "amorphous In–Ga–Zn oxide (In:Ga:Zn = 1:2:1)", "defect": "an added H₂ molecule", "series": "H₂ molecules in amorphous In–Ga–Zn oxide (In:Ga:Zn = 1:2:1), from site to site", "method": "Plane-wave PAW DFT in our DFT code, at the one k-point (¼, ¼, ¼) and at the film's own fixed lattice. r²SCAN found the structures, with the middle of a smooth cutoff at 330 eV in the searches and then at 540 eV. HSE06, DD-PBE0 and HISS are single points at those structures, at 510 eV. DD-PBE0 has 1/ε∞ = 0.287 of exact exchange, by the film's calculated ε∞, and HISS is a double range-separated hybrid. An even number of electrons was relaxed without spin, and then tested for a lower magnetic state in r²SCAN, but in the hybrids only at saddles with a narrow gap. \"HSE06, relaxed\" is no single point, but has each structure converged again in HSE06. At each charge DFT relaxed starting structures about the site, and for a full shell that stayed there a learned potential proposed more. The lowest form at the site was taken, which needn't be the lowest in the cell. Where hops were searched, it then settled, step by step, into any lower minimum that it reaches with its electrons kept, either over less than 0.2 eV or, if that minimum is no hop away, by a way no higher than its lowest hop. Values are for the settled form unless they say otherwise. Only intact H₂ was searched, and a split pair may lie lower. Its turning is treated as a harmonic vibration, which is crude in a wide void. A hop moves an O or H by over 1.5 Å to another site, or changes what an H is bonded to. It keeps any trapped electrons at every minimum and saddle on its way, and in r²SCAN has a barrier back of at least 0.15 eV. Its barrier is r²SCAN's highest saddle over the start, with no zero-point energy or correction for images. Where it has several, those within 0.1 eV of that one were tested too, and some lower ones, as where its prefactor is large. Its rate adds the waiting time over any of them that lengthens the wait by a quarter or more in some method. An untested one may still be the slowest. A rate is along that one way, and counts no time in any minimum but the start. A hop's end may fall further. A single hop may be undone, so these aren't the activation energies of diffusion. Climbing-image nudged elastic bands (NEBs) ran towards the likeliest neighbouring minima. A saddle was sought at each hump, and any that converged was relaxed down both sides, until saddles, or NEBs with no hump, joined the two ends, or a few rounds had run. The lowest hops found are given, with each sort of end in turn. Rates are from harmonic transition-state theory with quantum modes and no thermal expansion, times Skodje and Truhlar's tunnelling factor for a parabolic barrier. A prefactor is one saddle's rate divided by exp(−barrier/kT), so it includes the zero-point energy, which the barrier leaves out. Every method's rate has r²SCAN's prefactor, in which any other mode within 15 cm⁻¹ of zero counts as 15. The modes are the whole cell's, at the lower cutoff. Structures and charges are r²SCAN's. In, Ga and Zn count as bonded to O within 2.65, 2.35 and 2.5 Å, and to H within 2.45, 2.2 and 2.25. A bond to O is broken or made if it passes that by 0.15 Å on both sides. Coordinates are in Å from the O, the vacant site, the H or the middle of two H.", "film's_making": "The film is modelled by 8 cubic, periodic and stoichiometric cells of 171 atoms, with no surface and no hydrogen of their own. A learned potential cooled each from a melt, at 10 K/ps from 1,900 to 700 K, at no pressure. r²SCAN relaxed the cells to zero pressure, though a cube keeps a shear stress of about 1 GPa, and aged them: it put a vacancy (neutral, and +2) or a proton at each O, or a hydride beside each metal atom, relaxed, undid that and relaxed again, and kept any form that was over 0.04 eV lower with no O–O or metal–metal bond. A wider search can still find lower ones. A sputtered or ALD film isn't made so, and its structure may differ.", "known_errors": "At 34 sites r²SCAN's search was repeated with twice the effort and another seed. Of their 50 lowest barriers, 37 stayed within 0.05 eV. The rest moved by a median of 24%, and three several-fold, mostly as the defect began in another form. At the full cutoff and with opposite finite differences, 12 hops' r²SCAN prefactors moved by 0.08 of a decade (root mean square; 20%), but the harmonic approximation itself wasn't tested. Converged again in cells eight times as large, in r²SCAN at the lower cutoff, 61 barriers moved by 0.10 eV (root mean square; 12% of their mean), and most where the defect rearranges the film widely. Nine more had saddles whose filled level lay over r²SCAN's conduction edge or within 0.3 eV of it, and at least four of those ionised. Even with their electrons kept at the defect, the nine fell by 25% on average (17% in HSE06 at those structures), and two by over 75%. At the same structures, 31 r²SCAN barriers differed in VASP by 0.05 eV (root mean square; 6%). Against the RPA at the same structures, 36 barriers of defects with H were on average 12% lower in r²SCAN, and 7 to 8% in HSE06 and DD-PBE0, while HISS's scattered by 12%. For 24 of bare vacancies, the root mean square difference was 5% in HSE06 and DD-PBE0, 10% in r²SCAN and 14% in HISS.", "lab_check": "We found no measured barrier or rate that is known to be this defect's, so these values are unchecked. Models of films' anneals and transistors' drift that were built on like calculations have missed their tests against measurements.", "cell": {"atoms": "In18 Ga36 Zn18 O99", "side_Å": 12.97, "film's_density_g/cm³": 5.66}, "site": "cell 4, site 139, an O that was chosen beside its cell's widest void", "charges": [{"charge": "0", "start": {"hydrogen_is": "H₂", "hydrogen": [{"nearest_O_Å": 2.555, "other_H_Å": 0.749, "Bader_charge_e": -0.01}, {"nearest_O_Å": 2.308, "other_H_Å": 0.749, "Bader_charge_e": 0.0}]}, "search": "33 relaxations at neighbouring places, 24 NEBs and 22 saddles", "hops": [{"hop": "H₂ moves to another place", "saddles_on_the_way": 1, "H_moves_Å": [4.28, 3.88], "film's_change": {"furthest_move": "O by 0.18 Å"}, "saddle": {"its_unstable_mode_moves_most": "H", "hydrogen": [{"nearest_O_Å": 1.999, "other_H_Å": 0.748, "Bader_charge_e": 0.03}, {"nearest_O_Å": 1.969, "its_metals": "Zn at 2.09 Å (4 O)", "other_H_Å": 0.748, "Bader_charge_e": -0.06}], "atoms_within_3.5_Å_of_the_moving_H_xyz": "H 0.00 0.00 0.00; H -0.19 0.68 0.25; O 1.83 -0.76 -0.25; O -0.31 0.05 -2.31; Zn -1.41 0.53 1.94; Ga 1.84 -0.40 1.58; Zn 1.62 0.33 -2.02; O -1.61 2.01 0.54; O 0.25 -0.29 2.61; In -1.88 1.28 -1.51; Ga 1.35 -2.48 -0.76; O 0.03 -2.91 0.51; O -2.77 -0.64 -1.02; O -2.18 -1.33 2.07; In -1.49 -1.81 -2.32; Zn -0.54 -2.27 2.38; O 2.49 1.32 1.79", "imaginary_wavenumber_cm⁻¹": 263}, "end": {"hydrogen_is": "H₂", "hydrogen": [{"nearest_O_Å": 2.213, "its_metals": "Zn at 2.16 Å (4 O)", "other_H_Å": 0.747, "Bader_charge_e": -0.06}, {"nearest_O_Å": 2.036, "other_H_Å": 0.747, "Bader_charge_e": 0.04}]}, "end_over_the_start_eV": {"r²SCAN": 0.58, "HSE06": 0.59, "DD-PBE0": 0.59, "HISS": 0.6, "HSE06, relaxed": 0.6}, "barrier_eV": {"r²SCAN": 0.85, "HSE06": 0.85, "DD-PBE0": 0.85, "HISS": 0.87, "HSE06, relaxed": 0.86}, "barrier's_range_across_methods": {"eV": 0.03, "percent_of_their_mean": 3}, "zero-point_change_eV": 0.06, "rates": {"100 °C": {"prefactor_THz": 0.12, "log10_of_the_rate_per_second": {"r²SCAN": -0.4, "HSE06": -0.4, "DD-PBE0": -0.4, "HISS": -0.7, "HSE06, relaxed": -0.6}, "range_in_decades": 0.4, "H's_rate_over_D's": 1.1}, "250 °C": {"prefactor_THz": 0.16, "log10_of_the_rate_per_second": {"r²SCAN": 3.0, "HSE06": 3.0, "DD-PBE0": 3.0, "HISS": 2.8, "HSE06, relaxed": 2.9}, "range_in_decades": 0.3, "H's_rate_over_D's": 1.2}, "400 °C": {"prefactor_THz": 0.18, "log10_of_the_rate_per_second": {"r²SCAN": 4.9, "HSE06": 4.9, "DD-PBE0": 4.9, "HISS": 4.7, "HSE06, relaxed": 4.8}, "range_in_decades": 0.2, "H's_rate_over_D's": 1.3}}}, {"hop": "H₂ moves to another place", "saddles_on_the_way": 1, "H_moves_Å": [4.69, 4.65], "film's_change": {"furthest_move": "Ga by 0.14 Å"}, "saddle": {"its_unstable_mode_moves_most": "H", "hydrogen": [{"nearest_O_Å": 1.983, "its_metals": "Zn at 2.11 Å (4 O)", "other_H_Å": 0.75, "Bader_charge_e": -0.04}, {"nearest_O_Å": 1.922, "other_H_Å": 0.75, "Bader_charge_e": 0.0}], "atoms_within_3.5_Å_of_the_moving_H_xyz": "H 0.00 0.00 0.00; H -0.58 0.45 0.14; O 1.91 -0.47 -0.27; Zn 1.44 1.53 -0.12; Zn 1.11 -2.00 0.66; O -0.83 -2.29 0.36; O -2.40 0.92 0.55; O 0.07 -0.81 -2.60; Zn -0.99 -2.04 -1.62; O -0.01 2.81 0.13; Ga 1.84 -0.28 -2.14; In -2.41 -1.08 1.14; O 1.88 1.58 -2.09; Ga -1.71 2.61 0.88; O -2.81 -1.25 -1.15; Ga -3.02 0.91 -1.21", "imaginary_wavenumber_cm⁻¹": 242}, "end": {"hydrogen_is": "H₂", "hydrogen": [{"nearest_O_Å": 2.23, "other_H_Å": 0.74, "Bader_charge_e": -0.06}, {"nearest_O_Å": 2.158, "other_H_Å": 0.74, "Bader_charge_e": 0.03}]}, "end_over_the_start_eV": {"r²SCAN": 0.55, "HSE06": 0.55, "DD-PBE0": 0.55, "HISS": 0.54, "HSE06, relaxed": 0.54}, "barrier_eV": {"r²SCAN": 0.88, "HSE06": 0.88, "DD-PBE0": 0.89, "HISS": 0.93, "HSE06, relaxed": 0.89}, "barrier's_range_across_methods": {"eV": 0.06, "percent_of_their_mean": 7}, "zero-point_change_eV": 0.04, "rates": {"100 °C": {"prefactor_THz": 0.25, "log10_of_the_rate_per_second": {"r²SCAN": -0.4, "HSE06": -0.5, "DD-PBE0": -0.6, "HISS": -1.2, "HSE06, relaxed": -0.7}, "range_in_decades": 0.8, "H's_rate_over_D's": 1.1}, "250 °C": {"prefactor_THz": 0.3, "log10_of_the_rate_per_second": {"r²SCAN": 3.0, "HSE06": 3.0, "DD-PBE0": 2.9, "HISS": 2.5, "HSE06, relaxed": 2.9}, "range_in_decades": 0.6, "H's_rate_over_D's": 1.2}, "400 °C": {"prefactor_THz": 0.32, "log10_of_the_rate_per_second": {"r²SCAN": 5.0, "HSE06": 4.9, "DD-PBE0": 4.8, "HISS": 4.5, "HSE06, relaxed": 4.8}, "range_in_decades": 0.4, "H's_rate_over_D's": 1.3}}}, {"hop": "from H₂ to one H on metal and a hydroxyl", "saddles_on_the_way": 1, "H_moves_Å": [2.25, 1.39], "film's_change": {"furthest_move": "O by 1.01 Å", "move_over_0.5_Å": "4 O and 1 Zn", "bonds_broken": "1 Ga–O and 2 Zn–O", "bonds_made": "1 Ga–O and 1 Zn–O"}, "saddle": {"its_unstable_mode_moves_most": "H", "hydrogen": [{"nearest_O_Å": 1.407, "next_O_Å": 2.86, "between_those_O_Å": 3.43, "nearest_O's_metals": "Ga at 1.84 Å (4 O), Zn at 1.91 Å (4 O)", "its_metals": "Zn at 1.86 Å (3 O)", "other_H_Å": 0.899, "Bader_charge_e": 0.29}, {"nearest_O_Å": 2.306, "its_metals": "Zn at 1.77 Å (3 O)", "other_H_Å": 0.899, "Bader_charge_e": -0.29}], "atoms_within_3.5_Å_of_the_moving_H_xyz": "H 0.00 0.00 0.00; H -0.37 0.56 0.60; O 0.57 -0.90 -0.92; Zn 0.07 1.74 -0.65; Zn -0.31 -2.29 0.03; Ga 0.43 -0.39 -2.68; O 1.96 2.09 0.07; O 2.22 -1.31 1.50; O 0.42 1.47 -2.56; Zn 2.81 0.48 0.86; O -2.22 -2.39 -0.24; O -1.42 2.91 -0.51; O -3.31 0.73 -0.23", "imaginary_wavenumber_cm⁻¹": 678}, "end": {"hydrogen_is": "one H on metal and a hydroxyl", "hydrogen": [{"nearest_O_Å": 0.988, "next_O_Å": 2.71, "between_those_O_Å": 2.95, "nearest_O's_metals": "Ga at 1.90 Å (4 O), Zn at 1.99 Å (4 O)", "other_H_Å": 1.542, "Bader_charge_e": 0.57}, {"nearest_O_Å": 2.473, "its_metals": "Zn at 1.56 Å (3 O)", "other_H_Å": 1.542, "Bader_charge_e": -0.4}]}, "end_over_the_start_eV": {"r²SCAN": 0.29, "HSE06": 0.24, "DD-PBE0": 0.22, "HISS": 0.24, "HSE06, relaxed": 0.26}, "barrier_eV": {"r²SCAN": 0.94, "HSE06": 0.93, "DD-PBE0": 0.93, "HISS": 0.94, "HSE06, relaxed": 0.94}, "barrier's_range_across_methods": {"eV": 0.02, "percent_of_their_mean": 2}, "zero-point_change_eV": 0.04, "rates": {"100 °C": {"prefactor_THz": 0.63, "log10_of_the_rate_per_second": {"r²SCAN": -0.9, "HSE06": -0.8, "DD-PBE0": -0.7, "HISS": -0.9, "HSE06, relaxed": -0.9}, "range_in_decades": 0.2, "H's_rate_over_D's": 1.9}, "250 °C": {"prefactor_THz": 0.51, "log10_of_the_rate_per_second": {"r²SCAN": 2.7, "HSE06": 2.7, "DD-PBE0": 2.8, "HISS": 2.6, "HSE06, relaxed": 2.6}, "range_in_decades": 0.2, "H's_rate_over_D's": 1.9}, "400 °C": {"prefactor_THz": 0.42, "log10_of_the_rate_per_second": {"r²SCAN": 4.6, "HSE06": 4.7, "DD-PBE0": 4.7, "HISS": 4.6, "HSE06, relaxed": 4.6}, "range_in_decades": 0.1, "H's_rate_over_D's": 1.9}}}]}], "note_on_the_runs": "A run of rough relaxations has up to four, with the time of all and the steps of the longest.", "run_times": ["rough r²SCAN relaxations of a search, in our DFT code, 9 runs (173 atoms): 87 to 774 s each on 8 vCPUs (AMD EPYC, Intel Xeon).", "rough r²SCAN bands, with their saddles and descents, in our DFT code, 24 runs (173 atoms): 152 to 1,358 s each on 8 vCPUs (AMD EPYC, Intel Xeon).", "r²SCAN saddle search and single point, in our DFT code, 3 runs (173 atoms): 227 to 320 s each on 8 vCPUs (AMD EPYC).", "single points in HSE06, DD-PBE0, HISS, with the search for lower states, in our DFT code, 6 runs (173 atoms): 41 to 51 s each on one H200.", "HSE06 saddle search and single point, in our DFT code, 3 runs (173 atoms): 29 to 41 s each on one H200.", "r²SCAN relaxation and single point, in our DFT code, 3 runs (173 atoms): 241 to 275 s each on 8 vCPUs (AMD EPYC).", "HSE06 relaxation and single point, in our DFT code, 3 runs (173 atoms): 25 to 33 s each on one H200.", "the whole cell's rough r²SCAN force constants, by finite differences, in our DFT code, 4 runs (173 atoms): 174 to 217 s each on one H200."]}